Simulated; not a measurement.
{"what": "One Ar atom of 35 eV hits Si(100)-(2×1), with one F on each dimer atom, along the normal, as an ion from a plasma would", "aimed_at": "a point 0.1 Å from the highest Si atom", "series": "Other records change one of the energy, the projectile, the angle, the aim and the surface.", "method": "Born–Oppenheimer dynamics on r²SCAN forces from plane-wave PAW DFT in VASP, at a cutoff of 400 eV, with the PAW files Si_GW, H_GW, F_GW_new and Ar_GW, the Γ point, Gaussian smearing of 0.08 eV and no dipole correction. Our script moved the atoms by velocity Verlet, with a varying time step. The slab was relaxed in r²SCAN, to forces of 0.02 eV/Å, and starts at rest, with no thermal or zero-point motion. The Ar arrives as a neutral atom with 35 eV far from the surface, and stands for an ion that has been neutralised on its way in. The atoms at the slab's back are on weak springs, with friction and a mass of at least 16 daltons, so that they take up the shock as a deep solid would. Atoms over 6.1 Å to the side of the first contact have a weaker friction, which takes up what would have spread sideways, unless the projectile has touched them or they're off their sites. Spin-polarised states are tried as atoms come loose. They're also tried every 70 steps while a bond is broken. If a trial's state is lower, and the atom or group that gains the moment is loose, that gets the difference back as motion, having been pulled back by too high a state. Otherwise the difference is lost. Whatever comes clear of the slab is taken out of the cell, and its energy is corrected for the rest of its way by calculating it and the slab apart. The run ends 60 fs after the last atom had 1 eV or was on its way out, or at a limit of time or steps. It goes on for up to 510 fs after the hardest collision while a halogen, or a projectile heavier than He, is driven in and most of the energy is potential, since it may then rebound. If a bond has changed, an atom other than H is over 2 Å from its place, or the slab has gained or lost an atom, it's then relaxed with its back held, which is a sudden quench.", "surface": "The slab was cut from the bulk crystal, with 7 atomic layers and an H-capped back. The lowest 2 layers and their H are held. For this impact it was repeated sideways, to 2 times the area and thickened by 2.7 Å of its crystal. The cell is Si₁₄₄F₁₆H₃₂, over 236 Å², and 13.2 Å thick. Here only 64 atoms count as its back, and the rest are free.", "known_errors": "This is one trajectory, and no yield or mean. The first collision changes smoothly with the aim and the energy, but what leaves and what damage stays can change wholly with a shift of a few tenths of an Å, as a real surface's vibrations would bring. The surface is undamaged, where one under a plasma is soon disordered. The electrons stay in their ground state, so an ion's neutralisation energy and any heating of the electrons are left out. Along the part of its path that lies no more than 1 Å outside the slab, Lindhard and Scharff's formula puts the projectile's loss to them at 0.6 eV (2% of its energy), which is only a rough guide for so slow an atom. The usual cells' sizes and frictions were tested with the learned potential NEP89 and a ZBL repulsion, on 780 impacts of Ar at 25 to 75 eV on 13 surfaces, against cells of about 800 to 1,500 atoms, which for the amorphous ones were wider but no deeper. The projectile's fate was the same in 97%, and the energy that it kept differed by a mean 0.4% of the impact's. Where either cell lost an atom off its top, both lost as many in about 70%. The counts of broken bonds differed by 28% of their mean. This sort of impact hasn't been checked against measurements.", "depths": "Depths count down from the host's top, which is the highest atom of its own elements in the slab at rest, outside any loose molecule, and are negative above that. Bonds are judged by distance.", "first_atoms_near_the_line_of_flight_in_r²SCAN": [{"atom": "F", "depth_Å": -1.51, "off_the_line_by_Å": 0.59, "bonded_to": "1 Si", "its_shortest_bond_Å": 1.61, "Bader_charge_e": -0.84}, {"atom": "Si", "depth_Å": 0.0, "off_the_line_by_Å": 0.1, "bonded_to": "3 Si and 1 F", "its_shortest_bond_Å": 1.61, "Bader_charge_e": 0.87}, {"atom": "Si", "depth_Å": 1.2, "off_the_line_by_Å": 1.95, "bonded_to": "4 Si", "its_shortest_bond_Å": 2.35}, {"atom": "Si", "depth_Å": 4.0, "off_the_line_by_Å": 1.18, "bonded_to": "4 Si", "its_shortest_bond_Å": 2.34}], "the_trajectory_in_r²SCAN": {"fs": 378, "steps": 180, "the_projectile's_greatest_depth_Å": -0.67, "its_closest_approaches_Å": {"F": 1.49, "Si": 2.04}, "falls_to_a_lower_electronic_state": ["0.18 eV at 71 fs", "0.13 eV at 264 fs"], "what_came_clear": [{"what": "Ar", "through": "the top", "clear_after_fs": 237, "kinetic_energy_far_away_eV": 0.81, "degrees_from_the_normal": 14, "turned_by_degrees": 166, "cost_of_the_rest_of_its_way_when_taken_out_eV": 0.04}], "greatest_kinetic_energy_of_one_of_the_slab's_atoms_eV": {"Si": {"in_the_trajectory": 10.79, "from_a_head-on_collision_of_two_free_atoms": 33.94}, "F": {"in_the_trajectory": 20.27, "from_a_head-on_collision_of_two_free_atoms": 30.58}}, "where_the_energy_is_at_the_end_eV": {"the_motion_of_all_that_left": 0.81, "the_motion_of_all_that_stayed": 8.74, "potential_energy": 12.95, "taken_up_by_friction": 12.4, "lost_in_changes_of_electronic_state": 0.31, "lost_by_the_total's_error": -0.2}, "some_steps": {"columns": ["fs", "the projectile's depth, Å", "its kinetic energy, eV", "its nearest atom, Å", "the slab's kinetic energy, eV", "the potential energy, eV"], "rows": [[1.0, -4.69, 35.01, "F 3.23", 0.0, -0.01], [6.0, -4.04, 34.88, "F 2.59", 0.0, 0.13], [11.0, -3.39, 33.12, "F 1.98", 0.05, 1.83], [16.4, -2.75, 22.82, "F 1.52", 2.48, 9.75], [19.0, -2.5, 16.35, "F 1.49", 7.24, 11.51], [23.9, -2.15, 10.7, "F 1.85", 19.08, 5.22], [33.1, -1.64, 8.09, "Si 2.15", 21.98, 4.96], [45.2, -1.13, 3.39, "Si 2.07", 22.77, 8.88], [70.8, -0.71, 0.62, "Si 2.47", 13.64, 20.87], [111.2, -0.77, 0.39, "Si 2.94", 11.91, 20.59], [186.1, -1.93, 0.83, "F 2.96", 9.28, 20.81], [216.1, -2.53, 0.86, "F 3.36", 10.85, 17.94], [258.1, null, null, null, 8.24, 18.52], [341.6, null, null, null, 8.79, 14.2]]}}, "the_hardest_collision": {"about": "The step with the greatest force on the projectile, before anything had left. Its potential energy counts from the slab at rest and the projectile far away, and is a single point in each method on r²SCAN's structures. ", "fs": 19.0, "depth_Å": -2.5, "nearest_atom": "F", "distance_Å": 1.49, "r²SCAN_force_eV_per_Å": 33.4, "the_projectile's_kinetic_energy_eV": 16.35, "potential_energy_eV": {"r²SCAN": 11.51, "r²SCAN+rVV10": 11.39, "PBEsol": 10.94, "RPBE": 11.83}, "the_methods'_spread": "0.89 eV, which is 3% of the impact's energy"}, "afterwards": {"about": "The slab was relaxed in r²SCAN to forces of 0.04 eV/Å, which can leave a few tenths of an eV of strain. The lasting energy is that of this slab, and of each atom or group that was taken out, relaxed and at rest, over the untouched slab's and the free projectile's. The other methods' are single points on r²SCAN's structures. One k-point couples the damage to its periodic images, so each method's value includes +0.22 eV, by which a shifted 2×2 mesh changes r²SCAN's on the same structures.", "lasting_energy_eV (negative is downhill)": {"r²SCAN": 3.54, "r²SCAN+rVV10": 3.5, "PBEsol": 3.29, "RPBE": 3.58}, "methods_on_its_sign": "they agree", "starting_places_with_no_like_atom_within_1_Å": "1 F", "the_furthest_moves_of_over_1_Å": ["F from -0.48 0.35 1.51 to -5.24 3.95 -2.96"]}, "starting_structure": {"about": "36 atoms at and beneath the first contact, relaxed in r²SCAN. All places are in Cartesian Å, with x and y from the aim, and z from the host's top. The line of flight crosses x = y = 0 at z = 0.00.", "cell": [[10.872, 10.872, 0.0], [-10.872, 10.872, 0.0], [0.0, 0.0, 27.2]], "r²SCAN_gap_on_these_k-points_eV": 1.16, "atoms": ["F 1.99 -2.12 1.52", "F 4.71 0.59 1.52", "F -3.45 3.31 1.52", "F -0.73 -4.84 1.52", "F -0.48 0.35 1.51", "F 2.24 3.06 1.51", "F -3.20 -2.37 1.51", "Si -0.09 -0.03 0.00", "Si 1.62 -1.74 0.00", "Si 2.62 2.68 0.00", "Si -2.81 -2.75 0.00", "Si 4.33 0.97 0.00", "Si -1.10 -4.46 0.00", "Si -3.82 3.69 0.00", "Si 3.42 -0.83 -1.19", "Si -2.01 4.60 -1.19", "Si -4.73 1.88 -1.19", "Si 0.82 1.77 -1.20", "Si -1.90 -0.95 -1.20", "Si 0.71 -3.55 -1.20", "Si 3.54 4.49 -1.20", "Si -4.62 -3.66 -1.20", "Si -0.60 3.19 -2.46", "Si -3.31 0.47 -2.46", "Si 4.84 -2.25 -2.46", "Si 2.12 -4.97 -2.46", "Si 2.12 0.47 -2.67", "Si -0.59 -2.25 -2.67", "Si -1.95 1.83 -3.85", "Si 0.77 4.54 -3.85", "Si -4.67 -0.89 -3.85", "Si 0.77 -0.89 -4.00", "Si 3.48 1.83 -4.00", "Si -1.95 -3.61 -4.00", "Si -0.62 0.49 -5.28", "Si 2.15 -2.28 -5.28"]}, "run_times": ["r²SCAN relaxation in VASP (192 atoms): 1,748 s on 32 vCPUs (AMD EPYC).", "single points of a free atom or molecule in VASP, in several spin states (r²SCAN) (1 atoms): 32 s on 16 vCPUs (AMD EPYC).", "a leg of a r²SCAN trajectory in VASP, 6 runs (193 atoms): 1,961 to 7,598 s each on 32 vCPUs (AMD EPYC).", "r²SCAN relaxation in VASP, after an impact (192 atoms): 6,075 s on 32 vCPUs (Intel Xeon).", "single points in VASP (r²SCAN, r²SCAN+rVV10, PBEsol, RPBE), 3 runs (192 to 193 atoms): 603 to 1,598 s each on 32 vCPUs (AMD EPYC, Intel Xeon).", "single points of a free atom or molecule in VASP, in several spin states (r²SCAN, r²SCAN+rVV10, PBEsol, RPBE) (1 atoms): 54 s on 16 vCPUs (AMD EPYC).", "single point in VASP (r²SCAN), 2 runs (192 atoms): 1,005 to 1,346 s each on 32 vCPUs (AMD EPYC, Intel Xeon).", "r²SCAN single point in VASP, with Bader's charges by critic2 (192 atoms): 302 s on 32 vCPUs (Intel Xeon)."]}